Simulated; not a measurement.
{"material": "amorphous Si₈₀Al₂₀ oxide", "family": "silicate, aluminate and oxynitride glasses", "design": {"Al": 20, "Mg": 0, "Sr": 0, "La": 0, "Y": 0, "Sc": 0, "Ta": 0, "Ti": 0, "nitrogen": 0}, "nominal_atomic_percent": {"Si": 27.59, "Al": 6.9, "O": 65.52}, "method": "One small cell of this glass, which a learned potential quenched from the melt. r²SCAN in the DFT code relaxed the atoms without spin, in a cell whose volume the potential had set, and HSE06 was run on the result. A gap lies between a cell's highest filled and lowest empty levels at Γ, so tail and defect states count. The formation energy is from the elements' crystals and O₂ and N₂ molecules, with no correction. The quench is many orders of magnitude faster than any real melt's, and the glass has no hydrogen or pores, so a deposited film may be denser or lighter. This composition may crystallise or unmix when it is really melted.", "check_against_measurements": "None of these values has been checked against measurements.", "atoms_in_the_cell": {"Al": 6, "O": 53, "Si": 22}, "shows_crystalline_order": false, "formation_energy_ev_per_atom": -2.922, "r2scan_gap_ev": 4.703, "hse06_gap_ev": 5.822, "relaxation": {"converged": true, "steps": 8, "energy_change_ev": -0.099, "largest_force_left_ev_per_angstrom": 0.042}, "structure_from_the_learned_potential": {"cubic_cell_side_angstrom": 10.623, "positions_angstrom": {"Al": [[7.31, 2.085, 4.532], [7.621, 4.711, 3.825], [5.443, 3.283, 6.083], [9.453, 10.342, 4.18], [3.158, 5.69, 0.341], [2.337, 2.767, 7.054]], "O": [[8.644, 8.779, 4.265], [3.694, 3.245, 5.721], [2.422, 7.035, 1.054], [1.403, 7.25, 8.861], [4.83, 7.532, 5.03], [5.868, 1.606, 10.543], [2.557, 3.554, 8.623], [8.276, 7.421, 6.526], [7.672, 0.415, 7.593], [5.405, 8.888, 9.71], [6.691, 7.038, 8.521], [1.349, 3.635, 5.862], [8.472, 3.108, 3.458], [9.527, 0.763, 2.794], [0.564, 9.778, 9.069], [0.095, 7.94, 0.412], [8.676, 0.969, 5.277], [6.525, 3.735, 4.803], [10.154, 1.098, 7.691], [10.535, 3.086, 1.814], [8.556, 5.994, 4.41], [4.377, 4.964, 1.24], [6.681, 5.347, 2.585], [8.242, 2.131, 0.986], [6.269, 9.491, 5.981], [3.649, 0.108, 10.049], [8.469, 5.236, 8.112], [1.023, 1.748, 9.84], [2.064, 1.096, 7.537], [0.426, 5.72, 2.049], [3.369, 2.412, 0.347], [4.006, 6.631, 9.476], [6.07, 1.592, 5.94], [9.375, 7.681, 8.855], [8.456, 2.933, 6.766], [6.449, 1.23, 3.298], [3.035, 5.591, 4.654], [3.327, 8.874, 8.168], [0.907, 8.183, 2.904], [4.383, 10.328, 4.417], [2.387, 8.174, 5.106], [10.598, 7.367, 5.267], [7.838, 2.831, 9.171], [4.428, 0.481, 1.845], [6.106, 3.997, 7.516], [2.019, 3.788, 3.224], [6.037, 9.202, 3.193], [0.423, 9.962, 4.771], [1.804, 4.278, 0.432], [5.05, 0.216, 7.889], [6.624, 4.133, 0.292], [3.249, 6.549, 6.999], [6.124, 6.705, 0.435]], "Si": [[4.382, 1.176, 0.405], [0.943, 7.238, 1.618], [0.915, 8.467, 4.513], [5.381, 9.017, 4.702], [0.849, 0.7, 8.545], [1.026, 4.214, 1.987], [7.671, 3.835, 7.909], [9.22, 2.226, 2.256], [2.156, 2.912, 10.037], [5.63, 7.306, 9.681], [3.366, 6.955, 5.425], [8.966, 7.395, 5.054], [5.942, 5.267, 1.212], [2.918, 7.339, 8.342], [6.25, 0.231, 6.838], [8.812, 1.34, 6.896], [8.243, 6.85, 8.012], [2.468, 4.078, 4.791], [5.342, 0.104, 3.1], [4.356, 9.85, 8.929], [0.178, 8.221, 9.433], [7.123, 2.651, 10.596]]}}, "structure_relaxed_by_dft": {"cubic_cell_side_angstrom": 10.623, "positions_angstrom": {"Al": [[7.308, 2.079, 4.485], [7.567, 4.736, 3.784], [5.445, 3.273, 6.056], [9.467, 10.344, 4.185], [3.156, 5.673, 0.294], [2.328, 2.788, 7.087]], "O": [[8.677, 8.775, 4.274], [3.678, 3.252, 5.746], [2.443, 7.002, 1.052], [1.432, 7.251, 8.874], [4.839, 7.518, 5.055], [5.811, 1.73, 10.62], [2.596, 3.528, 8.69], [8.299, 7.376, 6.498], [7.669, 0.409, 7.58], [5.411, 8.903, 9.728], [6.724, 7.068, 8.53], [1.338, 3.683, 5.916], [8.414, 3.122, 3.366], [9.551, 0.773, 2.806], [0.581, 9.769, 9.051], [0.107, 7.938, 0.409], [8.662, 0.983, 5.27], [6.526, 3.712, 4.78], [10.133, 1.103, 7.685], [10.522, 3.108, 1.814], [8.57, 5.984, 4.345], [4.407, 4.872, 1.068], [6.461, 5.443, 2.703], [8.292, 2.033, 0.924], [6.288, 9.474, 5.969], [3.676, 0.162, 10.007], [8.45, 5.226, 8.115], [0.98, 1.75, 9.838], [2.036, 1.119, 7.552], [0.43, 5.742, 2.082], [3.27, 2.351, 0.476], [4.02, 6.65, 9.458], [6.069, 1.582, 5.913], [9.414, 7.657, 8.824], [8.439, 2.94, 6.777], [6.453, 1.189, 3.273], [3.034, 5.595, 4.651], [3.354, 8.894, 8.156], [0.929, 8.212, 2.886], [4.402, 10.314, 4.42], [2.403, 8.194, 5.077], [10.623, 7.342, 5.221], [7.759, 2.839, 9.167], [4.44, 0.369, 1.825], [6.088, 4.013, 7.483], [1.975, 3.805, 3.265], [6.048, 9.156, 3.206], [0.433, 9.966, 4.783], [1.784, 4.28, 0.448], [5.076, 0.224, 7.876], [6.828, 4.174, 0.467], [3.231, 6.555, 6.99], [6.125, 6.712, 0.447]], "Si": [[4.363, 1.176, 0.448], [0.962, 7.247, 1.619], [0.919, 8.475, 4.5], [5.382, 8.997, 4.703], [0.822, 0.703, 8.543], [1.008, 4.235, 2.011], [7.639, 3.835, 7.902], [9.219, 2.209, 2.23], [2.129, 2.882, 10.093], [5.659, 7.32, 9.691], [3.361, 6.97, 5.419], [8.993, 7.372, 5.017], [5.945, 5.283, 1.236], [2.939, 7.358, 8.335], [6.262, 0.226, 6.806], [8.794, 1.352, 6.887], [8.26, 6.841, 7.992], [2.439, 4.101, 4.823], [5.359, 0.048, 3.098], [4.385, 9.866, 8.923], [0.192, 8.212, 9.435], [7.141, 2.672, 0.015]]}}, "run_times": ["a learned potential's quench at 7 K/ps in LAMMPS, 4 melts to a run, 4 runs (400 to 403 atoms): 3,027 to 3,171 s each on 4 vCPUs (Intel Xeon).", "a learned potential's quench of 6 small cells in LAMMPS (81 atoms): 223 s on 4 vCPUs (Intel Xeon).", "r²SCAN relaxation, 6 runs (79 to 81 atoms): 27 to 42 s each on 16 vCPUs (Intel Xeon).", "r²SCAN single point, 6 runs (79 to 81 atoms): 6 to 14 s each on 16 vCPUs (AMD EPYC, Intel Xeon).", "HSE06 single point, 6 runs (79 to 81 atoms): 13 to 36 s each on 16 vCPUs (AMD EPYC, Intel Xeon)."]}